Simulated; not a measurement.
{"series": "Thermal ALD from Ir(CH2CHCHCH2)Cp and O2 and then H2", "what_changes": "the film or its face", "about": "These values are gathered from the members' own records, and the series may have further members that aren't given here. A pair of members is compared in the methods that have both. The methods disagree on it if two put it in opposite orders, each by more than any stated margin, and it's otherwise too close to tell if one is within that margin. Signs are counted likewise. A percentage is null where the mean size is within the margin. Agreement between methods doesn't show that they're right.", "quantities": [{"quantity": "the lowest temperature at which the film grows, limited or not, in K", "methods_and_checks": ["Our own mean-field simulations of thermal ALD on one face of the film, every 25 °C from 50 to 650 °C, with rate constants from plane-wave DFT: rev-vdW-DF2's structures and vibrations, and each functional's single points. Doses are 10 Pa of the precursor for 2 s and 100 Pa of each co-reactant for 10 s. optB88-vdW is close kin to rev-vdW-DF2, and RPBE has no dispersion, which can give a molecule a false barrier to landing. The model has only the film's own surface and buries free carbon only where a quantity says so, so it can miss the decomposition that ends a real window. It assumes that by-products never return, so that an uphill cycle can run, that a dose of Si or B limits itself, and that just one layer of a compound film can react in a cycle, and mixes freely. It also assumes that H and a co-reactant's own species don't crowd the precursor's, though in DFT's layers they do. Many windows rest on that, so a note gives rev-vdW-DF2's value with shared crowding where it differs. Each cycle has its own list of steps, whose choice can change a carbon-bearing precursor's growth hundreds of times, and decide whether there is any. A full layer can jam, since a step's products need their whole size in it, which can give a false lack of growth. Growth can be very sensitive to those sizes: making one residue 7% smaller cut one cycle's a hundredfold, and giving fragments that differ only in H their own sizes, in place of one, moved some onsets by over 200 K, in several functionals alike. Growth counts as the film's where it's near its composition, the precursor doesn't go on depositing with its residues, and no one foreign solid stays favoured, with over one atom a nm² of its foreign elements on the face, through all the doses (in unlimited growth, the precursor's) of the last cycle, or of most of the last ones where they swing. One usually is after some dose, so a real film may be impure. Growth doesn't count as self-limited where a longer dose of the precursor, or of a co-reactant with Al or Zn, was found to raise the deposit steeply, to several layers. All four functionals put every checked deposition from a halide, a carbonyl or RuO4 too far uphill, by about half of its enthalpy's mean size, so a lack of growth, or etching, may be false even where they agree. This model missed our pass mark against published processes (70% of each outcome right, and temperatures within 50 K, better than guessing their median and 75% in order). So did an earlier version, whose cases guided its changes. It ran at its own doses, on flat faces, and is fitted to no case, but wasn't built blind to any. Growth counted, self-limited or not, at any temperature that the paper tried, unless one foreign solid stayed favoured. The figures are rev-vdW-DF2's. Its new cases are too few for a pass. Of 6 processes that grew the metal, it grew it in 3, but all of those are just old cases with one more dose. In 6 that grew an oxide or a nitride, it grew no metal, but nothing else either. For 7 precursors, its temperatures of decomposition were a mean 219 K from the published ones (42% of the absolute temperature; +162 K with its sign), or 120 K (23%; +40 K) if their carbon can become graphite, against 85 K for guessing their median. Many of the published ones are only upper bounds, and one is disputed. On the old cases, which are no test of the changes, it grew the metal in 19 of the 24 that did (RPBE in 4, and rev-vdW-DF2 in 2 if every adsorbate crowds every other), and wrongly in 3 of the 11 that didn't. It was off by 78 K (16%; +58 K) in 18 lowest reported temperatures of growth, against 47 K for guessing, and by 267 K (50%; +255 K) in 8 of decomposition, or 126 K (24%; +37 K) with graphite, against 86 K. Temperatures outside 50 to 650 °C count as those ends, and without graphite 9 of the 15 precursors didn't decompose below 650 °C. Most of the processes that grew the metal burn the ligands of Ru, Rh or Ir, and none confirms the model's growth from a chloride, or of a silicide or an aluminide. The model also missed our pass mark on published processes for Co, Cu, Ni, Pt, W and four nitrides, with no silicide or aluminide among them. They were listed beforehand, but the model was then changed after runs on closely related cycles, and a few weren't calculated. In rev-vdW-DF2 it grew the metal in 13 of 15 that did (7 if every adsorbate crowds every other, and 4 in RPBE), though two of those were only a Cu precursor's own decomposition. The count stayed at 13 until more of nitrogen's steps were added, which made it 14, but that came after these results had been seen, so the gain is no test. It grew the metal in just 2 of 12 more that had been set aside as poorer tests. It grew a conducting nitride in 2 of 10 that did, and only from 450 °C. Of 28 that gave an oxide, another nitride or nothing, it wrongly grew the conductor in 11 (4 with that crowding), and nothing in 14. With O₂ or O₃ as the only co-reactant, all 12 processes of Co, Cu, Ni and W really gave oxides, but it gave the metal in 7. It was off by a mean 122 K (23% of the absolute temperature; +89 K with its sign) in 11 lowest reported temperatures of growth, most of all on the nitrides, against 79 K for guessing their median. In 11 temperatures of decomposition, many only bounds and none on Cu or Ni, it was off by 264 K (51%; +264 K), or 135 K (26%; +84 K) with graphite, against 66 K. Those figures count as 650 °C the 2 that didn't grow below that, and the 7 that didn't decompose (1 with graphite)."], "members": [{"member": "Ir(100)", "note": "None up to 923 K in RPBE. Perhaps lower in rev-vdW-DF2, r²SCAN+rVV10 and optB88-vdW. With shared crowding, 373 K. At 200 °C rev-vdW-DF2 favours solid C after Ir(CH2CHCHCH2)Cp, by 0.82 eV an atom; and IrO2 after O2, by 0.51 eV an atom. The model keeps such atoms on top, for another dose to remove, so a real film may be less pure, or that solid. The precursor's carbon has no sink in the model's main runs, so any that stays shuts the face, and limits the growth by assumption. A lack of deposition by the precursor alone, or a window's upper end, is therefore no sign that it's stable. In the other limit, if its carbon can also become graphite with no barrier, which may be too easy, the precursor alone first goes on depositing at 225 °C in rev-vdW-DF2. Only bare C atoms and chains become graphite, so any other fragments can jam the face, and delay that by over 100 K. IrO2 or IrO3 leaves as fast as its vapour pressure in the model allows at 325 to 650 °C in rev-vdW-DF2; 500 to 650 °C in r²SCAN+rVV10; 350 to 650 °C in optB88-vdW. That rate is an upper bound, and the pressure can be several powers of ten off, so any etching, onset or end of growth there is unsure. Up to 400 °C the film is etched as IrO3 in only some functionals (400 °C in rev-vdW-DF2; 400 °C in optB88-vdW; 50 to 400 °C in RPBE), so that may be their error. At 50 °C that gas's vapour pressure is about 1e-21 Pa in rev-vdW-DF2, 1e-30 Pa in r²SCAN+rVV10, 1e-22 Pa in optB88-vdW and 1e2 Pa in RPBE.", "rev-vdW-DF2": 323.0, "r²SCAN+rVV10": 323.0, "optB88-vdW": 323.0}, {"member": "Ir(111)", "note": "None up to 923 K in RPBE. With shared crowding, none. The cycles already deposit from 373 K in rev-vdW-DF2 (solid C) and 373 K in optB88-vdW (solid C), and only the favouring of that solid keeps this from counting. How much of it would form wasn't calculated. At 300 °C rev-vdW-DF2 favours solid C after Ir(CH2CHCHCH2)Cp, by 0.95 eV an atom; and IrO2 after O2, by 0.42 eV an atom. The model keeps such atoms on top, for another dose to remove, so a real film may be less pure, or that solid. The precursor's carbon has no sink in the model's main runs, so any that stays shuts the face, and limits the growth by assumption. A lack of deposition by the precursor alone, or a window's upper end, is therefore no sign that it's stable. In the other limit, if its carbon can also become graphite with no barrier, which may be too easy, the precursor alone first goes on depositing at 475 °C in rev-vdW-DF2. Only bare C atoms and chains become graphite, so any other fragments can jam the face, and delay that by over 100 K. IrO2 or IrO3 leaves as fast as its vapour pressure in the model allows at 325 to 650 °C in rev-vdW-DF2; 500 to 650 °C in r²SCAN+rVV10; 325 to 650 °C in optB88-vdW. That rate is an upper bound, and the pressure can be several powers of ten off, so any etching, onset or end of growth there is unsure. Up to 400 °C the film is etched as IrO3 in only some functionals (400 °C in rev-vdW-DF2; 400 °C in optB88-vdW; 50 to 400 °C in RPBE), so that may be their error. At 50 °C that gas's vapour pressure is about 1e-21 Pa in rev-vdW-DF2, 1e-30 Pa in r²SCAN+rVV10, 1e-22 Pa in optB88-vdW and 1e2 Pa in RPBE.", "rev-vdW-DF2": 498.0, "optB88-vdW": 523.0}, {"member": "Ir(211)", "note": "Perhaps lower in RPBE. With shared crowding, 373 K. At 300 °C rev-vdW-DF2 favours solid C after Ir(CH2CHCHCH2)Cp, by 0.91 eV an atom; and IrO2 after O2, by 0.42 eV an atom. The model keeps such atoms on top, for another dose to remove, so a real film may be less pure, or that solid. In the model all sites are alike, and each fragment and top has the best place that was found, so on this face every site can act as the step's edge, and the terraces have no paths of their own. As the precursor lands, a ligand already lets go of much of its hold on the metal, so its binding includes that, and its first barriers aren't those of the whole molecule. Whether a search finds such a form is partly chance, and can make similar precursors' binding differ by over 2 eV. The precursor's carbon has no sink in the model's main runs, so any that stays shuts the face, and limits the growth by assumption. A lack of deposition by the precursor alone, or a window's upper end, is therefore no sign that it's stable. In the other limit, if its carbon can also become graphite with no barrier, which may be too easy, the precursor alone first goes on depositing at 375 °C in rev-vdW-DF2. Only bare C atoms and chains become graphite, so any other fragments can jam the face, and delay that by over 100 K. IrO2 or IrO3 leaves as fast as its vapour pressure in the model allows at 325 to 650 °C in rev-vdW-DF2; 500 to 650 °C in r²SCAN+rVV10; 325 to 650 °C in optB88-vdW. That rate is an upper bound, and the pressure can be several powers of ten off, so any etching, onset or end of growth there is unsure. Up to 400 °C the film is etched as IrO3 in only some functionals (400 °C in rev-vdW-DF2; 150 to 175 and 225 to 400 °C in RPBE), so that may be their error. At 150 °C that gas's vapour pressure is about 1e-13 Pa in rev-vdW-DF2, 1e-20 Pa in r²SCAN+rVV10, 1e-14 Pa in optB88-vdW and 1e4 Pa in RPBE.", "rev-vdW-DF2": 498.0, "r²SCAN+rVV10": 548.0, "optB88-vdW": 448.0, "RPBE": 323.0}]}, {"quantity": "the lowest temperature at which the precursor by itself goes on depositing its metal, or a carbide, nitride, oxide or phosphide of it, in K", "methods_and_checks": ["Our own mean-field simulations of thermal ALD on one face of the film, every 25 °C from 50 to 650 °C, with rate constants from plane-wave DFT: rev-vdW-DF2's structures and vibrations, and each functional's single points. Doses are 10 Pa of the precursor for 2 s and 100 Pa of each co-reactant for 10 s. optB88-vdW is close kin to rev-vdW-DF2, and RPBE has no dispersion, which can give a molecule a false barrier to landing. The model has only the film's own surface and buries free carbon only where a quantity says so, so it can miss the decomposition that ends a real window. It assumes that by-products never return, so that an uphill cycle can run, that a dose of Si or B limits itself, and that just one layer of a compound film can react in a cycle, and mixes freely. It also assumes that H and a co-reactant's own species don't crowd the precursor's, though in DFT's layers they do. Many windows rest on that, so a note gives rev-vdW-DF2's value with shared crowding where it differs. Each cycle has its own list of steps, whose choice can change a carbon-bearing precursor's growth hundreds of times, and decide whether there is any. A full layer can jam, since a step's products need their whole size in it, which can give a false lack of growth. Growth can be very sensitive to those sizes: making one residue 7% smaller cut one cycle's a hundredfold, and giving fragments that differ only in H their own sizes, in place of one, moved some onsets by over 200 K, in several functionals alike. Growth counts as the film's where it's near its composition, the precursor doesn't go on depositing with its residues, and no one foreign solid stays favoured, with over one atom a nm² of its foreign elements on the face, through all the doses (in unlimited growth, the precursor's) of the last cycle, or of most of the last ones where they swing. One usually is after some dose, so a real film may be impure. Growth doesn't count as self-limited where a longer dose of the precursor, or of a co-reactant with Al or Zn, was found to raise the deposit steeply, to several layers. All four functionals put every checked deposition from a halide, a carbonyl or RuO4 too far uphill, by about half of its enthalpy's mean size, so a lack of growth, or etching, may be false even where they agree. This model missed our pass mark against published processes (70% of each outcome right, and temperatures within 50 K, better than guessing their median and 75% in order). So did an earlier version, whose cases guided its changes. It ran at its own doses, on flat faces, and is fitted to no case, but wasn't built blind to any. Growth counted, self-limited or not, at any temperature that the paper tried, unless one foreign solid stayed favoured. The figures are rev-vdW-DF2's. Its new cases are too few for a pass. Of 6 processes that grew the metal, it grew it in 3, but all of those are just old cases with one more dose. In 6 that grew an oxide or a nitride, it grew no metal, but nothing else either. For 7 precursors, its temperatures of decomposition were a mean 219 K from the published ones (42% of the absolute temperature; +162 K with its sign), or 120 K (23%; +40 K) if their carbon can become graphite, against 85 K for guessing their median. Many of the published ones are only upper bounds, and one is disputed. On the old cases, which are no test of the changes, it grew the metal in 19 of the 24 that did (RPBE in 4, and rev-vdW-DF2 in 2 if every adsorbate crowds every other), and wrongly in 3 of the 11 that didn't. It was off by 78 K (16%; +58 K) in 18 lowest reported temperatures of growth, against 47 K for guessing, and by 267 K (50%; +255 K) in 8 of decomposition, or 126 K (24%; +37 K) with graphite, against 86 K. Temperatures outside 50 to 650 °C count as those ends, and without graphite 9 of the 15 precursors didn't decompose below 650 °C. Most of the processes that grew the metal burn the ligands of Ru, Rh or Ir, and none confirms the model's growth from a chloride, or of a silicide or an aluminide. The model also missed our pass mark on published processes for Co, Cu, Ni, Pt, W and four nitrides, with no silicide or aluminide among them. They were listed beforehand, but the model was then changed after runs on closely related cycles, and a few weren't calculated. In rev-vdW-DF2 it grew the metal in 13 of 15 that did (7 if every adsorbate crowds every other, and 4 in RPBE), though two of those were only a Cu precursor's own decomposition. The count stayed at 13 until more of nitrogen's steps were added, which made it 14, but that came after these results had been seen, so the gain is no test. It grew the metal in just 2 of 12 more that had been set aside as poorer tests. It grew a conducting nitride in 2 of 10 that did, and only from 450 °C. Of 28 that gave an oxide, another nitride or nothing, it wrongly grew the conductor in 11 (4 with that crowding), and nothing in 14. With O₂ or O₃ as the only co-reactant, all 12 processes of Co, Cu, Ni and W really gave oxides, but it gave the metal in 7. It was off by a mean 122 K (23% of the absolute temperature; +89 K with its sign) in 11 lowest reported temperatures of growth, most of all on the nitrides, against 79 K for guessing their median. In 11 temperatures of decomposition, many only bounds and none on Cu or Ni, it was off by 264 K (51%; +264 K), or 135 K (26%; +84 K) with graphite, against 66 K. Those figures count as 650 °C the 2 that didn't grow below that, and the 7 that didn't decompose (1 with graphite)."], "members": [{"member": "Ir(100)", "note": "No temperature can be given in rev-vdW-DF2, r²SCAN+rVV10 and RPBE. With shared crowding, 798 K. The precursor's carbon has no sink in the model's main runs, so any that stays shuts the face, and limits the growth by assumption. A lack of deposition by the precursor alone, or a window's upper end, is therefore no sign that it's stable. In the other limit, if its carbon can also become graphite with no barrier, which may be too easy, the precursor alone first goes on depositing at 225 °C in rev-vdW-DF2. Only bare C atoms and chains become graphite, so any other fragments can jam the face, and delay that by over 100 K.", "optB88-vdW": 698.0}, {"member": "Ir(111)", "note": "No temperature can be given in RPBE. With shared crowding, 773 K. The precursor's carbon has no sink in the model's main runs, so any that stays shuts the face, and limits the growth by assumption. A lack of deposition by the precursor alone, or a window's upper end, is therefore no sign that it's stable. In the other limit, if its carbon can also become graphite with no barrier, which may be too easy, the precursor alone first goes on depositing at 475 °C in rev-vdW-DF2. Only bare C atoms and chains become graphite, so any other fragments can jam the face, and delay that by over 100 K.", "rev-vdW-DF2": 848.0, "r²SCAN+rVV10": 873.0, "optB88-vdW": 848.0}, {"member": "Ir(211)", "note": "No temperature can be given in r²SCAN+rVV10 and RPBE. With shared crowding, none. In the model all sites are alike, and each fragment and top has the best place that was found, so on this face every site can act as the step's edge, and the terraces have no paths of their own. As the precursor lands, a ligand already lets go of much of its hold on the metal, so its binding includes that, and its first barriers aren't those of the whole molecule. Whether a search finds such a form is partly chance, and can make similar precursors' binding differ by over 2 eV. The precursor's carbon has no sink in the model's main runs, so any that stays shuts the face, and limits the growth by assumption. A lack of deposition by the precursor alone, or a window's upper end, is therefore no sign that it's stable. In the other limit, if its carbon can also become graphite with no barrier, which may be too easy, the precursor alone first goes on depositing at 375 °C in rev-vdW-DF2. Only bare C atoms and chains become graphite, so any other fragments can jam the face, and delay that by over 100 K.", "rev-vdW-DF2": 898.0, "optB88-vdW": 848.0}], "agreement": {"margin": 25.0, "all methods": {"on_each_member's_sign": {"agree": 2, "disagree": 0}, "on_each_pair's_order": {"agree": 0, "disagree": 0, "too_close_to_tell": 1}}, "rev-vdW-DF2 against optB88-vdW": {"on_each_member's_sign": {"agree": 2, "disagree": 0}, "on_each_pair's_order": {"agree": 0, "disagree": 0, "too_close_to_tell": 1}, "mean_difference": 25.0, "mean_absolute_difference_as_percent_of_the_mean_size": 2.9, "mean_absolute_difference_in_changes_between_members_as_percent_of_their_mean_size": null}}}, {"quantity": "the lowest temperature at which one dose of the precursor by itself leaves a C atom a nm² in broken ligands, in K", "methods_and_checks": ["Our own mean-field simulations of thermal ALD on one face of the film, every 25 °C from 50 to 650 °C, with rate constants from plane-wave DFT: rev-vdW-DF2's structures and vibrations, and each functional's single points. Doses are 10 Pa of the precursor for 2 s and 100 Pa of each co-reactant for 10 s. optB88-vdW is close kin to rev-vdW-DF2, and RPBE has no dispersion, which can give a molecule a false barrier to landing. The model has only the film's own surface and buries free carbon only where a quantity says so, so it can miss the decomposition that ends a real window. It assumes that by-products never return, so that an uphill cycle can run, that a dose of Si or B limits itself, and that just one layer of a compound film can react in a cycle, and mixes freely. It also assumes that H and a co-reactant's own species don't crowd the precursor's, though in DFT's layers they do. Many windows rest on that, so a note gives rev-vdW-DF2's value with shared crowding where it differs. Each cycle has its own list of steps, whose choice can change a carbon-bearing precursor's growth hundreds of times, and decide whether there is any. A full layer can jam, since a step's products need their whole size in it, which can give a false lack of growth. Growth can be very sensitive to those sizes: making one residue 7% smaller cut one cycle's a hundredfold, and giving fragments that differ only in H their own sizes, in place of one, moved some onsets by over 200 K, in several functionals alike. Growth counts as the film's where it's near its composition, the precursor doesn't go on depositing with its residues, and no one foreign solid stays favoured, with over one atom a nm² of its foreign elements on the face, through all the doses (in unlimited growth, the precursor's) of the last cycle, or of most of the last ones where they swing. One usually is after some dose, so a real film may be impure. Growth doesn't count as self-limited where a longer dose of the precursor, or of a co-reactant with Al or Zn, was found to raise the deposit steeply, to several layers. All four functionals put every checked deposition from a halide, a carbonyl or RuO4 too far uphill, by about half of its enthalpy's mean size, so a lack of growth, or etching, may be false even where they agree. This model missed our pass mark against published processes (70% of each outcome right, and temperatures within 50 K, better than guessing their median and 75% in order). So did an earlier version, whose cases guided its changes. It ran at its own doses, on flat faces, and is fitted to no case, but wasn't built blind to any. Growth counted, self-limited or not, at any temperature that the paper tried, unless one foreign solid stayed favoured. The figures are rev-vdW-DF2's. Its new cases are too few for a pass. Of 6 processes that grew the metal, it grew it in 3, but all of those are just old cases with one more dose. In 6 that grew an oxide or a nitride, it grew no metal, but nothing else either. For 7 precursors, its temperatures of decomposition were a mean 219 K from the published ones (42% of the absolute temperature; +162 K with its sign), or 120 K (23%; +40 K) if their carbon can become graphite, against 85 K for guessing their median. Many of the published ones are only upper bounds, and one is disputed. On the old cases, which are no test of the changes, it grew the metal in 19 of the 24 that did (RPBE in 4, and rev-vdW-DF2 in 2 if every adsorbate crowds every other), and wrongly in 3 of the 11 that didn't. It was off by 78 K (16%; +58 K) in 18 lowest reported temperatures of growth, against 47 K for guessing, and by 267 K (50%; +255 K) in 8 of decomposition, or 126 K (24%; +37 K) with graphite, against 86 K. Temperatures outside 50 to 650 °C count as those ends, and without graphite 9 of the 15 precursors didn't decompose below 650 °C. Most of the processes that grew the metal burn the ligands of Ru, Rh or Ir, and none confirms the model's growth from a chloride, or of a silicide or an aluminide. The model also missed our pass mark on published processes for Co, Cu, Ni, Pt, W and four nitrides, with no silicide or aluminide among them. They were listed beforehand, but the model was then changed after runs on closely related cycles, and a few weren't calculated. In rev-vdW-DF2 it grew the metal in 13 of 15 that did (7 if every adsorbate crowds every other, and 4 in RPBE), though two of those were only a Cu precursor's own decomposition. The count stayed at 13 until more of nitrogen's steps were added, which made it 14, but that came after these results had been seen, so the gain is no test. It grew the metal in just 2 of 12 more that had been set aside as poorer tests. It grew a conducting nitride in 2 of 10 that did, and only from 450 °C. Of 28 that gave an oxide, another nitride or nothing, it wrongly grew the conductor in 11 (4 with that crowding), and nothing in 14. With O₂ or O₃ as the only co-reactant, all 12 processes of Co, Cu, Ni and W really gave oxides, but it gave the metal in 7. It was off by a mean 122 K (23% of the absolute temperature; +89 K with its sign) in 11 lowest reported temperatures of growth, most of all on the nitrides, against 79 K for guessing their median. In 11 temperatures of decomposition, many only bounds and none on Cu or Ni, it was off by 264 K (51%; +264 K), or 135 K (26%; +84 K) with graphite, against 66 K. Those figures count as 650 °C the 2 that didn't grow below that, and the 7 that didn't decompose (1 with graphite)."], "members": [{"member": "Ir(100)", "note": "None up to 923 K in RPBE. Perhaps lower in rev-vdW-DF2, r²SCAN+rVV10 and optB88-vdW. The precursor's carbon has no sink in the model's main runs, so any that stays shuts the face, and limits the growth by assumption. A lack of deposition by the precursor alone, or a window's upper end, is therefore no sign that it's stable. In the other limit, if its carbon can also become graphite with no barrier, which may be too easy, the precursor alone first goes on depositing at 225 °C in rev-vdW-DF2. Only bare C atoms and chains become graphite, so any other fragments can jam the face, and delay that by over 100 K.", "rev-vdW-DF2": 323.0, "r²SCAN+rVV10": 323.0, "optB88-vdW": 323.0}, {"member": "Ir(111)", "note": "None up to 923 K in RPBE. Perhaps lower in rev-vdW-DF2, r²SCAN+rVV10 and optB88-vdW. The precursor's carbon has no sink in the model's main runs, so any that stays shuts the face, and limits the growth by assumption. A lack of deposition by the precursor alone, or a window's upper end, is therefore no sign that it's stable. In the other limit, if its carbon can also become graphite with no barrier, which may be too easy, the precursor alone first goes on depositing at 475 °C in rev-vdW-DF2. Only bare C atoms and chains become graphite, so any other fragments can jam the face, and delay that by over 100 K.", "rev-vdW-DF2": 323.0, "r²SCAN+rVV10": 323.0, "optB88-vdW": 323.0}, {"member": "Ir(211)", "note": "Perhaps lower in rev-vdW-DF2, r²SCAN+rVV10, optB88-vdW and RPBE. In the model all sites are alike, and each fragment and top has the best place that was found, so on this face every site can act as the step's edge, and the terraces have no paths of their own. As the precursor lands, a ligand already lets go of much of its hold on the metal, so its binding includes that, and its first barriers aren't those of the whole molecule. Whether a search finds such a form is partly chance, and can make similar precursors' binding differ by over 2 eV. The precursor's carbon has no sink in the model's main runs, so any that stays shuts the face, and limits the growth by assumption. A lack of deposition by the precursor alone, or a window's upper end, is therefore no sign that it's stable. In the other limit, if its carbon can also become graphite with no barrier, which may be too easy, the precursor alone first goes on depositing at 375 °C in rev-vdW-DF2. Only bare C atoms and chains become graphite, so any other fragments can jam the face, and delay that by over 100 K.", "rev-vdW-DF2": 323.0, "r²SCAN+rVV10": 323.0, "optB88-vdW": 323.0, "RPBE": 323.0}], "agreement": {"margin": 25.0, "all methods but RPBE": {"on_each_member's_sign": {"agree": 3, "disagree": 0}, "on_each_pair's_order": {"agree": 0, "disagree": 0, "too_close_to_tell": 3}}, "all methods": {"on_each_member's_sign": {"agree": 3, "disagree": 0}, "on_each_pair's_order": {"agree": 0, "disagree": 0, "too_close_to_tell": 3}}, "r²SCAN+rVV10 against rev-vdW-DF2": {"on_each_member's_sign": {"agree": 3, "disagree": 0}, "on_each_pair's_order": {"agree": 0, "disagree": 0, "too_close_to_tell": 3}, "mean_difference": 0.0, "mean_absolute_difference_as_percent_of_the_mean_size": 0.0, "mean_absolute_difference_in_changes_between_members_as_percent_of_their_mean_size": null}, "optB88-vdW against rev-vdW-DF2": {"on_each_member's_sign": {"agree": 3, "disagree": 0}, "on_each_pair's_order": {"agree": 0, "disagree": 0, "too_close_to_tell": 3}, "mean_difference": 0.0, "mean_absolute_difference_as_percent_of_the_mean_size": 0.0, "mean_absolute_difference_in_changes_between_members_as_percent_of_their_mean_size": null}}}, {"quantity": "the lowest temperature at which the precursor by itself goes on depositing if its carbon can also become graphite with no barrier, in K", "methods_and_checks": ["Our own mean-field simulations of thermal ALD on one face of the film, every 25 °C from 50 to 650 °C, with rate constants from plane-wave DFT: rev-vdW-DF2's structures and vibrations, and each functional's single points. Doses are 10 Pa of the precursor for 2 s and 100 Pa of each co-reactant for 10 s. optB88-vdW is close kin to rev-vdW-DF2, and RPBE has no dispersion, which can give a molecule a false barrier to landing. The model has only the film's own surface and buries free carbon only where a quantity says so, so it can miss the decomposition that ends a real window. It assumes that by-products never return, so that an uphill cycle can run, that a dose of Si or B limits itself, and that just one layer of a compound film can react in a cycle, and mixes freely. It also assumes that H and a co-reactant's own species don't crowd the precursor's, though in DFT's layers they do. Many windows rest on that, so a note gives rev-vdW-DF2's value with shared crowding where it differs. Each cycle has its own list of steps, whose choice can change a carbon-bearing precursor's growth hundreds of times, and decide whether there is any. A full layer can jam, since a step's products need their whole size in it, which can give a false lack of growth. Growth can be very sensitive to those sizes: making one residue 7% smaller cut one cycle's a hundredfold, and giving fragments that differ only in H their own sizes, in place of one, moved some onsets by over 200 K, in several functionals alike. Growth counts as the film's where it's near its composition, the precursor doesn't go on depositing with its residues, and no one foreign solid stays favoured, with over one atom a nm² of its foreign elements on the face, through all the doses (in unlimited growth, the precursor's) of the last cycle, or of most of the last ones where they swing. One usually is after some dose, so a real film may be impure. Growth doesn't count as self-limited where a longer dose of the precursor, or of a co-reactant with Al or Zn, was found to raise the deposit steeply, to several layers. All four functionals put every checked deposition from a halide, a carbonyl or RuO4 too far uphill, by about half of its enthalpy's mean size, so a lack of growth, or etching, may be false even where they agree. This model missed our pass mark against published processes (70% of each outcome right, and temperatures within 50 K, better than guessing their median and 75% in order). So did an earlier version, whose cases guided its changes. It ran at its own doses, on flat faces, and is fitted to no case, but wasn't built blind to any. Growth counted, self-limited or not, at any temperature that the paper tried, unless one foreign solid stayed favoured. The figures are rev-vdW-DF2's. Its new cases are too few for a pass. Of 6 processes that grew the metal, it grew it in 3, but all of those are just old cases with one more dose. In 6 that grew an oxide or a nitride, it grew no metal, but nothing else either. For 7 precursors, its temperatures of decomposition were a mean 219 K from the published ones (42% of the absolute temperature; +162 K with its sign), or 120 K (23%; +40 K) if their carbon can become graphite, against 85 K for guessing their median. Many of the published ones are only upper bounds, and one is disputed. On the old cases, which are no test of the changes, it grew the metal in 19 of the 24 that did (RPBE in 4, and rev-vdW-DF2 in 2 if every adsorbate crowds every other), and wrongly in 3 of the 11 that didn't. It was off by 78 K (16%; +58 K) in 18 lowest reported temperatures of growth, against 47 K for guessing, and by 267 K (50%; +255 K) in 8 of decomposition, or 126 K (24%; +37 K) with graphite, against 86 K. Temperatures outside 50 to 650 °C count as those ends, and without graphite 9 of the 15 precursors didn't decompose below 650 °C. Most of the processes that grew the metal burn the ligands of Ru, Rh or Ir, and none confirms the model's growth from a chloride, or of a silicide or an aluminide. The model also missed our pass mark on published processes for Co, Cu, Ni, Pt, W and four nitrides, with no silicide or aluminide among them. They were listed beforehand, but the model was then changed after runs on closely related cycles, and a few weren't calculated. In rev-vdW-DF2 it grew the metal in 13 of 15 that did (7 if every adsorbate crowds every other, and 4 in RPBE), though two of those were only a Cu precursor's own decomposition. The count stayed at 13 until more of nitrogen's steps were added, which made it 14, but that came after these results had been seen, so the gain is no test. It grew the metal in just 2 of 12 more that had been set aside as poorer tests. It grew a conducting nitride in 2 of 10 that did, and only from 450 °C. Of 28 that gave an oxide, another nitride or nothing, it wrongly grew the conductor in 11 (4 with that crowding), and nothing in 14. With O₂ or O₃ as the only co-reactant, all 12 processes of Co, Cu, Ni and W really gave oxides, but it gave the metal in 7. It was off by a mean 122 K (23% of the absolute temperature; +89 K with its sign) in 11 lowest reported temperatures of growth, most of all on the nitrides, against 79 K for guessing their median. In 11 temperatures of decomposition, many only bounds and none on Cu or Ni, it was off by 264 K (51%; +264 K), or 135 K (26%; +84 K) with graphite, against 66 K. Those figures count as 650 °C the 2 that didn't grow below that, and the 7 that didn't decompose (1 with graphite)."], "members": [{"member": "Ir(100)", "note": "No temperature can be given in RPBE. With shared crowding, 523 K. The precursor's carbon has no sink in the model's main runs, so any that stays shuts the face, and limits the growth by assumption. A lack of deposition by the precursor alone, or a window's upper end, is therefore no sign that it's stable. In the other limit, if its carbon can also become graphite with no barrier, which may be too easy, the precursor alone first goes on depositing at 225 °C in rev-vdW-DF2. Only bare C atoms and chains become graphite, so any other fragments can jam the face, and delay that by over 100 K.", "rev-vdW-DF2": 498.0, "optB88-vdW": 523.0}, {"member": "Ir(111)", "note": "No temperature can be given in RPBE. With shared crowding, 723 K. The precursor's carbon has no sink in the model's main runs, so any that stays shuts the face, and limits the growth by assumption. A lack of deposition by the precursor alone, or a window's upper end, is therefore no sign that it's stable. In the other limit, if its carbon can also become graphite with no barrier, which may be too easy, the precursor alone first goes on depositing at 475 °C in rev-vdW-DF2. Only bare C atoms and chains become graphite, so any other fragments can jam the face, and delay that by over 100 K.", "rev-vdW-DF2": 748.0, "r²SCAN+rVV10": 773.0, "optB88-vdW": 748.0}, {"member": "Ir(211)", "note": "In the model all sites are alike, and each fragment and top has the best place that was found, so on this face every site can act as the step's edge, and the terraces have no paths of their own. As the precursor lands, a ligand already lets go of much of its hold on the metal, so its binding includes that, and its first barriers aren't those of the whole molecule. Whether a search finds such a form is partly chance, and can make similar precursors' binding differ by over 2 eV. The precursor's carbon has no sink in the model's main runs, so any that stays shuts the face, and limits the growth by assumption. A lack of deposition by the precursor alone, or a window's upper end, is therefore no sign that it's stable. In the other limit, if its carbon can also become graphite with no barrier, which may be too easy, the precursor alone first goes on depositing at 375 °C in rev-vdW-DF2. Only bare C atoms and chains become graphite, so any other fragments can jam the face, and delay that by over 100 K.", "rev-vdW-DF2": 648.0, "r²SCAN+rVV10": 673.0, "optB88-vdW": 623.0, "RPBE": 548.0}]}, {"quantity": "the width of the film's window of self-limited growth up to 400 °C, in K (25 for each temperature in it)", "methods_and_checks": ["Our own mean-field simulations of thermal ALD on one face of the film, every 25 °C from 50 to 650 °C, with rate constants from plane-wave DFT: rev-vdW-DF2's structures and vibrations, and each functional's single points. Doses are 10 Pa of the precursor for 2 s and 100 Pa of each co-reactant for 10 s. optB88-vdW is close kin to rev-vdW-DF2, and RPBE has no dispersion, which can give a molecule a false barrier to landing. The model has only the film's own surface and buries free carbon only where a quantity says so, so it can miss the decomposition that ends a real window. It assumes that by-products never return, so that an uphill cycle can run, that a dose of Si or B limits itself, and that just one layer of a compound film can react in a cycle, and mixes freely. It also assumes that H and a co-reactant's own species don't crowd the precursor's, though in DFT's layers they do. Many windows rest on that, so a note gives rev-vdW-DF2's value with shared crowding where it differs. Each cycle has its own list of steps, whose choice can change a carbon-bearing precursor's growth hundreds of times, and decide whether there is any. A full layer can jam, since a step's products need their whole size in it, which can give a false lack of growth. Growth can be very sensitive to those sizes: making one residue 7% smaller cut one cycle's a hundredfold, and giving fragments that differ only in H their own sizes, in place of one, moved some onsets by over 200 K, in several functionals alike. Growth counts as the film's where it's near its composition, the precursor doesn't go on depositing with its residues, and no one foreign solid stays favoured, with over one atom a nm² of its foreign elements on the face, through all the doses (in unlimited growth, the precursor's) of the last cycle, or of most of the last ones where they swing. One usually is after some dose, so a real film may be impure. Growth doesn't count as self-limited where a longer dose of the precursor, or of a co-reactant with Al or Zn, was found to raise the deposit steeply, to several layers. All four functionals put every checked deposition from a halide, a carbonyl or RuO4 too far uphill, by about half of its enthalpy's mean size, so a lack of growth, or etching, may be false even where they agree. This model missed our pass mark against published processes (70% of each outcome right, and temperatures within 50 K, better than guessing their median and 75% in order). So did an earlier version, whose cases guided its changes. It ran at its own doses, on flat faces, and is fitted to no case, but wasn't built blind to any. Growth counted, self-limited or not, at any temperature that the paper tried, unless one foreign solid stayed favoured. The figures are rev-vdW-DF2's. Its new cases are too few for a pass. Of 6 processes that grew the metal, it grew it in 3, but all of those are just old cases with one more dose. In 6 that grew an oxide or a nitride, it grew no metal, but nothing else either. For 7 precursors, its temperatures of decomposition were a mean 219 K from the published ones (42% of the absolute temperature; +162 K with its sign), or 120 K (23%; +40 K) if their carbon can become graphite, against 85 K for guessing their median. Many of the published ones are only upper bounds, and one is disputed. On the old cases, which are no test of the changes, it grew the metal in 19 of the 24 that did (RPBE in 4, and rev-vdW-DF2 in 2 if every adsorbate crowds every other), and wrongly in 3 of the 11 that didn't. It was off by 78 K (16%; +58 K) in 18 lowest reported temperatures of growth, against 47 K for guessing, and by 267 K (50%; +255 K) in 8 of decomposition, or 126 K (24%; +37 K) with graphite, against 86 K. Temperatures outside 50 to 650 °C count as those ends, and without graphite 9 of the 15 precursors didn't decompose below 650 °C. Most of the processes that grew the metal burn the ligands of Ru, Rh or Ir, and none confirms the model's growth from a chloride, or of a silicide or an aluminide. The model also missed our pass mark on published processes for Co, Cu, Ni, Pt, W and four nitrides, with no silicide or aluminide among them. They were listed beforehand, but the model was then changed after runs on closely related cycles, and a few weren't calculated. In rev-vdW-DF2 it grew the metal in 13 of 15 that did (7 if every adsorbate crowds every other, and 4 in RPBE), though two of those were only a Cu precursor's own decomposition. The count stayed at 13 until more of nitrogen's steps were added, which made it 14, but that came after these results had been seen, so the gain is no test. It grew the metal in just 2 of 12 more that had been set aside as poorer tests. It grew a conducting nitride in 2 of 10 that did, and only from 450 °C. Of 28 that gave an oxide, another nitride or nothing, it wrongly grew the conductor in 11 (4 with that crowding), and nothing in 14. With O₂ or O₃ as the only co-reactant, all 12 processes of Co, Cu, Ni and W really gave oxides, but it gave the metal in 7. It was off by a mean 122 K (23% of the absolute temperature; +89 K with its sign) in 11 lowest reported temperatures of growth, most of all on the nitrides, against 79 K for guessing their median. In 11 temperatures of decomposition, many only bounds and none on Cu or Ni, it was off by 264 K (51%; +264 K), or 135 K (26%; +84 K) with graphite, against 66 K. Those figures count as 650 °C the 2 that didn't grow below that, and the 7 that didn't decompose (1 with graphite)."], "members": [{"member": "Ir(100)", "note": "With shared crowding, 250 K. The precursor's own deposition leaves 225 K of rev-vdW-DF2's window if its carbon can also become graphite with no barrier. At 200 °C rev-vdW-DF2 favours solid C after Ir(CH2CHCHCH2)Cp, by 0.82 eV an atom; and IrO2 after O2, by 0.51 eV an atom. The model keeps such atoms on top, for another dose to remove, so a real film may be less pure, or that solid. The precursor's carbon has no sink in the model's main runs, so any that stays shuts the face, and limits the growth by assumption. A lack of deposition by the precursor alone, or a window's upper end, is therefore no sign that it's stable. In the other limit, if its carbon can also become graphite with no barrier, which may be too easy, the precursor alone first goes on depositing at 225 °C in rev-vdW-DF2. Only bare C atoms and chains become graphite, so any other fragments can jam the face, and delay that by over 100 K. IrO2 or IrO3 leaves as fast as its vapour pressure in the model allows at 325 to 650 °C in rev-vdW-DF2; 500 to 650 °C in r²SCAN+rVV10; 350 to 650 °C in optB88-vdW. That rate is an upper bound, and the pressure can be several powers of ten off, so any etching, onset or end of growth there is unsure. Up to 400 °C the film is etched as IrO3 in only some functionals (400 °C in rev-vdW-DF2; 400 °C in optB88-vdW; 50 to 400 °C in RPBE), so that may be their error. At 50 °C that gas's vapour pressure is about 1e-21 Pa in rev-vdW-DF2, 1e-30 Pa in r²SCAN+rVV10, 1e-22 Pa in optB88-vdW and 1e2 Pa in RPBE.", "rev-vdW-DF2": 325.0, "r²SCAN+rVV10": 375.0, "optB88-vdW": 350.0, "RPBE": 0.0}, {"member": "Ir(111)", "note": "With shared crowding, 0 K. At 300 °C rev-vdW-DF2 favours solid C after Ir(CH2CHCHCH2)Cp, by 0.95 eV an atom; and IrO2 after O2, by 0.42 eV an atom. The model keeps such atoms on top, for another dose to remove, so a real film may be less pure, or that solid. The precursor's carbon has no sink in the model's main runs, so any that stays shuts the face, and limits the growth by assumption. A lack of deposition by the precursor alone, or a window's upper end, is therefore no sign that it's stable. In the other limit, if its carbon can also become graphite with no barrier, which may be too easy, the precursor alone first goes on depositing at 475 °C in rev-vdW-DF2. Only bare C atoms and chains become graphite, so any other fragments can jam the face, and delay that by over 100 K. IrO2 or IrO3 leaves as fast as its vapour pressure in the model allows at 325 to 650 °C in rev-vdW-DF2; 500 to 650 °C in r²SCAN+rVV10; 325 to 650 °C in optB88-vdW. That rate is an upper bound, and the pressure can be several powers of ten off, so any etching, onset or end of growth there is unsure. Up to 400 °C the film is etched as IrO3 in only some functionals (400 °C in rev-vdW-DF2; 400 °C in optB88-vdW; 50 to 400 °C in RPBE), so that may be their error. At 50 °C that gas's vapour pressure is about 1e-21 Pa in rev-vdW-DF2, 1e-30 Pa in r²SCAN+rVV10, 1e-22 Pa in optB88-vdW and 1e2 Pa in RPBE.", "rev-vdW-DF2": 150.0, "r²SCAN+rVV10": 275.0, "optB88-vdW": 150.0, "RPBE": 0.0}, {"member": "Ir(211)", "note": "With shared crowding, 75 K. The precursor's own deposition leaves 150 K of rev-vdW-DF2's window if its carbon can also become graphite with no barrier. At 300 °C rev-vdW-DF2 favours solid C after Ir(CH2CHCHCH2)Cp, by 0.91 eV an atom; and IrO2 after O2, by 0.42 eV an atom. The model keeps such atoms on top, for another dose to remove, so a real film may be less pure, or that solid. In the model all sites are alike, and each fragment and top has the best place that was found, so on this face every site can act as the step's edge, and the terraces have no paths of their own. As the precursor lands, a ligand already lets go of much of its hold on the metal, so its binding includes that, and its first barriers aren't those of the whole molecule. Whether a search finds such a form is partly chance, and can make similar precursors' binding differ by over 2 eV. The precursor's carbon has no sink in the model's main runs, so any that stays shuts the face, and limits the growth by assumption. A lack of deposition by the precursor alone, or a window's upper end, is therefore no sign that it's stable. In the other limit, if its carbon can also become graphite with no barrier, which may be too easy, the precursor alone first goes on depositing at 375 °C in rev-vdW-DF2. Only bare C atoms and chains become graphite, so any other fragments can jam the face, and delay that by over 100 K. IrO2 or IrO3 leaves as fast as its vapour pressure in the model allows at 325 to 650 °C in rev-vdW-DF2; 500 to 650 °C in r²SCAN+rVV10; 325 to 650 °C in optB88-vdW. That rate is an upper bound, and the pressure can be several powers of ten off, so any etching, onset or end of growth there is unsure. Up to 400 °C the film is etched as IrO3 in only some functionals (400 °C in rev-vdW-DF2; 150 to 175 and 225 to 400 °C in RPBE), so that may be their error. At 150 °C that gas's vapour pressure is about 1e-13 Pa in rev-vdW-DF2, 1e-20 Pa in r²SCAN+rVV10, 1e-14 Pa in optB88-vdW and 1e4 Pa in RPBE.", "rev-vdW-DF2": 175.0, "r²SCAN+rVV10": 150.0, "optB88-vdW": 250.0, "RPBE": 125.0}], "agreement": {"margin": 25.0, "all methods but RPBE": {"on_each_member's_sign": {"agree": 3, "disagree": 0}, "on_each_pair's_order": {"agree": 2, "disagree": 1}}, "all methods": {"on_each_member's_sign": {"agree": 1, "disagree": 0, "too_close_to_tell": 2}, "on_each_pair's_order": {"agree": 0, "disagree": 2, "too_close_to_tell": 1}}, "r²SCAN+rVV10 against rev-vdW-DF2": {"on_each_member's_sign": {"agree": 3, "disagree": 0}, "on_each_pair's_order": {"agree": 2, "disagree": 0, "too_close_to_tell": 1}, "mean_difference": 50.0, "mean_absolute_difference_as_percent_of_the_mean_size": 30.8, "mean_absolute_difference_in_changes_between_members_as_percent_of_their_mean_size": 85.7}, "optB88-vdW against rev-vdW-DF2": {"on_each_member's_sign": {"agree": 3, "disagree": 0}, "on_each_pair's_order": {"agree": 2, "disagree": 0, "too_close_to_tell": 1}, "mean_difference": 33.3, "mean_absolute_difference_as_percent_of_the_mean_size": 15.4, "mean_absolute_difference_in_changes_between_members_as_percent_of_their_mean_size": 42.9}, "RPBE against rev-vdW-DF2": {"on_each_member's_sign": {"agree": 1, "disagree": 0, "too_close_to_tell": 2}, "on_each_pair's_order": {"agree": 0, "disagree": 1, "too_close_to_tell": 2}, "mean_difference": -175.0, "mean_absolute_difference_as_percent_of_the_mean_size": 80.8, "mean_absolute_difference_in_changes_between_members_as_percent_of_their_mean_size": 157.1}}}]}